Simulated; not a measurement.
{"property": "nucleation of a metal on a surface: a small cluster, flat against heaped", "metal": "Ta", "atoms": 2, "substrate": "Ru(0001)", "series": ["Ta clusters on Ru(0001), by the number of atoms", "Clusters of 2 atoms on Ru(0001), by the metal", "Clusters of 2 Ta atoms, by the substrate"], "slab": "The slab was cut from the bulk crystal, and its lowest 32 atoms are held. Its cell has 64 atoms.", "method": "Plane-wave PAW DFT, with a dipole correction, a 3×3 k-mesh and 0.15 eV of Gaussian smearing, from which the energies are extrapolated to none. r²SCAN+rVV10 (cutoff 450 eV) chose the structures. RPBE (420 eV) and PBEsol (420 eV) relaxed those again wherever they give a value, with no wider search. Each of these has its own lattice constant, with r²SCAN+rVV10's c/a. In the DFT code each final energy had a search for lower electronic states with collinear spins, which doesn't try every magnetic order. There is no spin–orbit, zero-point or thermal term, and no vibrations were calculated. The free atom is in each method's lowest state, which needn't be the real atom's.", "search": "The learned potentials PET-MAD-S v1.6.0 and PET-OMat-S v1.0.0 (with D3) relaxed 200 random, grown and altered starts, and any that split or came within 4.3 Å of its periodic image was dropped. r²SCAN+rVV10 at 450 eV on a 2×2 k-mesh shifted off Γ began to relax 5 of their low structures, and went on with 1, of which 1 had the full settings. A potential also chose some of the relaxations' steps, but every structure here ends on DFT's own forces (at most 0.06 eV/Å, or 0.08 in the other relaxed methods).", "definitions": "A cluster is heaped if an atom sits on top of others, or stands over 1.2 Å above one and clearly further from the slab, so an upright one counts. Any other is called flat, and can be tilted, puckered or even three-dimensional. Either may be a saddle. One under which a bond of the slab has parted counts apart, as reacted. Reactions, alloying and defects weren't searched for. But for their difference, the energies are of the lower of flat and heaped, and a positive binding is a gain.", "known_errors": "This method missed our own marks against measurements. In r²SCAN+rVV10, dimers' binding on metals had a median error of 47% (0.09 eV; always guessing the measured median gives 34%), too strong in 6 of 14, with the right sign in 10 of 11 changes over 0.1 eV. Lone atoms' binding, nearly all on metals, had a median error of 26% (0.53 eV; always guessing the measured median gives 15%), too strong in 21 of 26, with the right sign in 48 of 62 changes over 0.1 eV. Whether the flat cluster of six is the lower gave the observed wetting in 50 of 59 pairs, and wrongly said 'wets' in 9 and 'does not wet' in 0, while guessing that metals alone are wetted gets 50. No nitride, silica or passivated face was among these. A search of twice the effort from another seed, on 25 random pairs of this sort, ended over 0.1 eV lower for 8 of 129 structures and as much higher for 1 (by at most 1.2 eV, or 11% of that one's binding against free atoms). It found 6 forms that the first hadn't, and missed 3. With a denser mesh (and a metal one layer thicker) or a wider sheet, the binding per atom of 12 clusters of four against free atoms moved by at most 0.09 eV (2%). Heaped less flat moved by at most 0.11 eV (10% of its mean size), but for one case whose new search missed the lowest heap, by 2.0 eV.", "energies_eV": {"binding per atom, against lone adatoms": {"r²SCAN+rVV10": -0.1, "RPBE": -0.09, "PBEsol": -0.09}, "binding of the last atom, against a lone adatom": {"r²SCAN+rVV10": -0.2, "RPBE": -0.18, "PBEsol": -0.19}, "energy per atom over the bulk metal": {"r²SCAN+rVV10": 0.36, "RPBE": 0.35, "PBEsol": 0.4}, "binding per atom, against free atoms": {"r²SCAN+rVV10": 7.95, "RPBE": 7.12, "PBEsol": 8.53}}, "agreement_on_the_sign": {"binding per atom, against lone adatoms": "all 3 methods agree"}, "forms_not_found": {"heaped": "The potentials' search gave no heaped structure, so DFT tried none."}, "structures_in_r²SCAN+rVV10": {"surface_cell_ang": [[10.79, 0.0], [5.39, 9.34]], "flat": {"shape": "a line", "raised_atoms": 0, "distances_between_neighbours_ang": [3.14], "each_atom's_nearest_in_the_slab_ang": ["Ru 2.34, Ru 2.38, Ru 2.46", "Ru 2.34, Ru 2.38, Ru 2.46"], "heights_over_the_clean_slab's_highest_atom_but_H_ang": [1.85, 1.85], "largest_move_of_a_slab_atom_but_H_ang": 0.19, "bader_charge_e": 1.62, "atoms'_Hirshfeld_moments_muB": [0.0, 0.0], "moment_of_the_cell_muB": 0.0, "work_function_eV": 3.81, "binding_within_the_cluster_lifted_off_and_frozen_eV": 1.73, "binding_of_that_frozen_cluster_to_the_slab_eV": 14.16, "distance_to_its_periodic_image_ang": 7.6, "atoms_from_its_middle_ang": ["Ta -0.79 1.36 0.00", "Ta 0.79 -1.36 0.00"], "nearest_slab_atoms_ang": ["Ru -0.61 2.87 -1.78", "Ru 2.19 -1.96 -1.78", "Ru -2.06 0.38 -1.75", "Ru -0.70 -1.98 -1.75", "Ru 0.78 0.45 -1.67"]}}, "lone_adatom": {"binding_against_the_free_atom_eV": {"r²SCAN+rVV10": 8.05, "RPBE": 7.21, "PBEsol": 8.62}, "in_r²SCAN+rVV10": {"each_atom's_nearest_in_the_slab_ang": ["Ru 2.38, Ru 2.38, Ru 2.39"], "heights_over_the_clean_slab's_highest_atom_but_H_ang": [1.79], "largest_move_of_a_slab_atom_but_H_ang": 0.13, "bader_charge_e": 0.88, "atoms'_Hirshfeld_moments_muB": [0.0], "moment_of_the_cell_muB": 0.0, "work_function_eV": 4.35}}, "free_atom's_unpaired_electrons": {"r²SCAN+rVV10": 3.0, "RPBE": 3.0, "PBEsol": 3.0}, "bulk_metal_cohesive_energy_eV": {"r²SCAN+rVV10": 8.31, "RPBE": 7.48, "PBEsol": 8.93}, "clean_slab_in_r²SCAN+rVV10": {"work_function_eV": 5.15}, "run_times": ["search for a cluster's structures on the learned potential PET-MAD-S v1.6.0, 2 runs (65 to 66 atoms): 203 to 459 s each on 8 vCPUs (AMD EPYC).", "search for a cluster's structures on the learned potential PET-OMat-S v1.0.0, 2 runs (65 to 66 atoms): 74 to 347 s each on 8 vCPUs (AMD EPYC).", "r²SCAN+rVV10 points of a first look at a cluster (first steps chosen on PET-MAD-S v1.6.0, corrected to them), in the DFT code, 5 runs (65 to 66 atoms): 82 to 147 s each on 8 vCPUs (AMD EPYC).", "r²SCAN+rVV10 points of a first look at a cluster (first steps chosen on PET-OMat-S v1.0.0, corrected to them), in the DFT code, 2 runs (66 atoms): 102 to 103 s each on 8 vCPUs (AMD EPYC).", "r²SCAN+rVV10 points that relax a cluster, with the search for lower states (first steps chosen on PET-MAD-S v1.6.0, corrected to them), in the DFT code, 2 runs (65 to 66 atoms): 1,537 to 1,550 s each on 16 vCPUs (AMD EPYC).", "RPBE points that relax a cluster, with the search for lower states (first steps chosen on PET-MAD-S v1.6.0, corrected to them), in the DFT code, 2 runs (65 to 66 atoms): 332 to 358 s each on 16 vCPUs (AMD EPYC).", "PBEsol points that relax a cluster, with the search for lower states (first steps chosen on PET-MAD-S v1.6.0, corrected to them), in the DFT code, 2 runs (65 to 66 atoms): 300 to 333 s each on 16 vCPUs (AMD EPYC, Intel Xeon).", "r²SCAN+rVV10 single points of a cluster lifted off its slab, with the search for lower states, in the DFT code (2 atoms): 235 s on 8 vCPUs (AMD EPYC).", "r²SCAN+rVV10 relaxation of a bulk metal in the DFT code, 2 runs (1 to 2 atoms): 12 s each on 8 vCPUs (AMD EPYC).", "r²SCAN+rVV10 relaxation of a clean slab (64 atoms): 989 s on 16 vCPUs (AMD EPYC).", "test of whether clusters break a slab's bonds, on the learned potential PET-MAD-S v1.6.0 (68 atoms): 102 s on 4 vCPUs (AMD EPYC).", "test of whether clusters break a slab's bonds, on the learned potential PET-OMat-S v1.0.0 (68 atoms): 78 s on 4 vCPUs (AMD EPYC).", "RPBE relaxation of a bulk metal in the DFT code, 2 runs (1 to 2 atoms): 8 to 9 s each on 8 vCPUs (AMD EPYC).", "RPBE relaxation of a clean slab, 2 runs (64 atoms): 16 to 204 s each on 16 vCPUs (AMD EPYC).", "PBEsol relaxation of a bulk metal in the DFT code, 2 runs (1 to 2 atoms): 8 s each on 8 vCPUs (AMD EPYC).", "PBEsol relaxation of a clean slab, 2 runs (64 atoms): 16 to 181 s each on 16 vCPUs (AMD EPYC).", "r²SCAN+rVV10 single point of a clean slab, with the search for lower states, in the DFT code (64 atoms): 909 s on 16 vCPUs (AMD EPYC).", "r²SCAN+rVV10 states of a free atom in the DFT code (1 atoms): 49 s on 8 vCPUs (AMD EPYC).", "RPBE single point of a clean slab, with the search for lower states, in the DFT code (64 atoms): 220 s on 16 vCPUs (AMD EPYC).", "RPBE states of a free atom in the DFT code (1 atoms): 17 s on 8 vCPUs (AMD EPYC).", "PBEsol single point of a clean slab, with the search for lower states, in the DFT code (64 atoms): 203 s on 16 vCPUs (AMD EPYC).", "PBEsol states of a free atom in the DFT code (1 atoms): 16 s on 8 vCPUs (AMD EPYC)."]}